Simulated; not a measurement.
{"material": "P-4m2 AlGaAs₂(100) [zincblende (110)] on Fm-3m HoN(100)", "family": "junctions of semiconductors and insulators", "design": {"substrate": "HoN", "film": "AlGaAs2", "fit": 1}, "method": "One abrupt interface between two stoichiometric slabs in vacuum, at 0 K, with the film strained to the substrate. Indices are on the axes of each space group's standard setting. Each crystal was relaxed beforehand in r²SCAN+rVV10 in VASP. The learned potential PET-MAD ranked its faces and endings, and with D3 chose the arrangement, and but for magnetic metals and some other magnets set the film's thinning and inner displacements and each slab's far face, which DFT holds as they are. r²SCAN+rVV10 in our DFT code (PAW, 480 eV, dipole correction) relaxed up to 6 Å on each side of the interface, and the same atoms of each slab alone, for up to three pairs of endings. The values are those of the pair with the highest work of separation less the cost of its two cuts, which is the potential's less what the bare slabs gain in DFT. Band edges are those of the unstrained bulk crystals in HSE06, plus any spin–orbit shift from r²SCAN in VASP, lined up by the atoms' potentials in each slab's middle, and followed to the interface along any field there.", "check_against_measurements": {"summary": "The valence offsets were compared with published measurements on 103 pairs, whatever face was measured, and the conduction offsets on 40, many of them derived from measured gaps. They were 0.91 and 0.93 eV off (root mean square). Half of the valence offsets were within 0.38 eV, but 19 missed by over 1 eV, and the worst by 3.9 eV. Sorted afterwards, those with a face that is said to be made neutral by a partly filled plane, or with a warning of a field, did no better than predicting no change, and those with a gap of over 6 eV were about 1.2 eV off. The work and the dipole are unchecked. About a fifth of the library was added after this comparison: most of its magnets, ordered alloys and semimetals, every crystal of over 24 atoms, and those with Pr, Nd or a noble gas.", "properties": {"valence offset": {"bar": "missed, with a mean error in a change of 0.92 eV, against a bar of 0.35 and 1.76 for predicting no change", "least_change_taken_as_resolved": "0.95 eV"}, "conduction offset": {"bar": "missed, with a mean error in a change of 0.70 eV, against a bar of 0.35 and 1.42 for predicting no change", "least_change_taken_as_resolved": "0.95 eV"}}}, "known_limit": "Where our DFT code holds a lanthanide's 4f shell in the core, it uses pslibrary's PAW files with an added f projector. That projector was set by agreement with VASP, so a repeat in VASP isn't wholly independent.", "warnings": ["Under this face, AlGaAs₂'s ordered cell has planes with unlike shares of Ga and Al, where a random alloy's are alike. So its bare levels and the values belong to this ordering and ending, and needn't be the alloy's.", "The 4f electrons of Ho are held in the core, as for a trivalent atom, by pslibrary's PAW files with an added f projector that was set by agreement with VASP.", "AlGaAs₂ is a small ordered cell, which stands for a crystal whose mixed atoms are usually disordered. Its gap and band edges may differ from a random one's by a few tenths of an eV.", "Nothing tests how far the two crystals would react in time, or whether this interface could be grown. Other faces, endings or oxygen contents can give very different values."], "substrate": {"formula": "HoN", "space_group": "Fm-3m", "lattice_lengths_A": [4.844, 4.844, 4.844], "face": "(100)", "cells_in_the_ending": 1, "outer_planes_before_relaxing": "HoN, HoN at 2.4 Å", "on_the_relaxed_bare_face": "each element's outermost atom lies at a depth of 0.0 Å for Ho and 0.0 Å for N", "hse06_gap_eV": 0.83, "r2scan_rvv10_gap_without_spin_orbit_coupling_eV": 0.37, "spin_orbit_coupling_included": true, "bare_ionisation_energy_eV": 3.91, "bare_electron_affinity_eV": 3.08}, "film": {"formula": "AlGaAs2", "space_group": "P-4m2", "lattice_lengths_A": [3.996, 3.996, 5.672], "face": "(100)", "cells_in_the_ending": 1, "outer_planes_before_relaxing": "AlAs, GaAs at 2.0 Å", "on_the_relaxed_bare_face": "each element's outermost atom lies at a depth of 0.0 Å for As, 0.6 Å for Al and 2.1 Å for Ga", "note": "The lattice lengths are the unstrained crystal's, and the bare levels the strained film's.", "hse06_gap_eV": 1.75, "r2scan_rvv10_gap_without_spin_orbit_coupling_eV": 1.46, "spin_orbit_coupling_included": true, "bare_ionisation_energy_eV": 5.46, "bare_electron_affinity_eV": 3.71}, "fit": "3 cells of AlGaAs₂(100) on 6 of HoN(100), with [011] along [011], in 70.4 Å² and 192 atoms; the film is strained by +4.9% and −1.3% in the plane and −0.7% along its normal", "values": {"valence_offset_eV": 0.51, "conduction_offset_eV": 1.43, "work_of_separation_J_per_m2": 0.91, "shortest_distance_across_A": 1.93, "interface_dipole_eV": 2.07, "alignment": "staggered (type II), with the lower conduction edge in HoN and the higher valence edge in AlGaAs₂"}, "standard_errors": {}, "definitions": {"valence_offset_eV": "The film's valence edge less the substrate's.", "conduction_offset_eV": "The film's conduction edge less the substrate's.", "work_of_separation_J_per_m2": "The energy to part the interface into two relaxed slabs, with the film still strained.", "shortest_distance_across_A": "The shortest distance between an atom of the substrate and one of the film.", "interface_dipole_eV": "How far joining raises the film's levels against the substrate's, from where a common vacuum level puts them."}, "search": ["the learned potential PET-MAD, with D3's dispersion, relaxed 32 placings of 2 pairs of endings, and has a work of separation of 1.02 J/m² for this one", "HoN ends, before relaxing and in one cell of its face, in HoN, HoN at 2.4 Å", "AlGaAs₂ ends, before relaxing and in one cell of its face, in AlAs, GaAs at 2.0 Å", "AlGaAs₂'s indices are on its ordered cell's axes, and its (100) is the (110) face of its parent zincblende", "the potential has no spin, and was given Y in place of Ho"], "other_endings": ["in the same DFT with AlGaAs₂ ending in GaAs, AlAs at 2.0 Å, which ranks 0.27 J/m² behind: valence offset −0.28 eV, conduction offset +0.64 eV, dipole +1.40 eV and work of separation 0.63 J/m², with a bare ionisation energy of 5.59 eV for AlGaAs₂ and Ga–N nearest across (its joined cell's furthest atom, of Ga, moved 0.61 Å)"], "bonding": "shortest distance across 1.93 Å (Al–N, the film's atom first); contacts within 1.17 times their covalent radii and 0.7 Å of both atoms' shortest: Al–N 2.8 per nm² at 1.93–1.96 Å, As–Ho 5.7 per nm² at 2.83–3.29 Å, Al–Ho 1.4 per nm² at 3.66 Å", "structure": {"cell_A": [[6.851, 0.0, 0.0], [0.0, 10.276, 0.0], [0.0, 0.0, 60.48]], "symbols": "Ho N Ho N Ho N Ho N Ho N Ho N Ho N Ho N Ho N Ho N Ho N Ho N Ho N Ho N Ho N Ho N Ho N Ho N Ho N Ho N Ho N Ho N Ho N Ho N Ho N Ho N Ho N Ho N Ho N Ho N Ho N Ho N Ho N Ho N Ho N Ho N Ho N Ho N Ho N Ho N Ho N Ho N Ho N Ho N Ho N Ho N Ho N Ho N Ho N Ho N Ho N Ho N Ho N Ho N Ho N Ho N Ho N Ho N Ho N Ho N Ga As Al As Ga As Al As Ga As Al As Ga As Al As Ga As Al As Ga As Al As Ga As Al As Ga As Al As Ga As Al As Ga As Al As Ga As Al As Ga As Al As Ga As Al As Ga As Al As Ga As Al As Ga As Al As Ga As Al As Ga As Al As", "substrate_atoms": 120, "positions_from_the_learned_potential_A": [[1.71, 1.71, 6.99], [6.85, 3.42, 7.03], [0.0, 10.28, 9.38], [1.71, 1.71, 9.37], [1.71, 1.71, 11.85], [0.0, 0.0, 11.85], [0.0, 0.0, 14.28], [1.71, 1.71, 14.28], [1.71, 1.71, 16.7], [-0.0, 3.43, 16.7], [0.0, 0.0, 19.12], [1.71, 1.71, 19.12], [1.71, 1.71, 21.54], [0.0, 0.0, 21.54], [0.0, 0.0, 23.96], [1.71, 1.71, 23.96], [1.71, 1.7, 26.41], [0.03, 10.25, 26.45], [6.75, 0.03, 28.86], [1.79, 1.74, 28.66], [1.71, 5.14, 6.99], [6.85, 6.85, 7.03], [0.0, 3.43, 9.38], [1.71, 5.14, 9.37], [1.71, 5.14, 11.85], [-0.0, 3.43, 11.85], [-0.0, 3.43, 14.28], [1.71, 5.14, 14.28], [1.71, 5.14, 16.7], [-0.0, 6.85, 16.7], [-0.0, 3.43, 19.12], [1.71, 5.14, 19.12], [1.71, 5.14, 21.54], [-0.0, 3.43, 21.54], [-0.0, 3.43, 23.96], [1.71, 5.14, 23.96], [1.73, 5.14, 26.45], [6.82, 3.44, 26.5], [0.11, 3.37, 28.92], [1.69, 5.21, 28.71], [1.71, 8.56, 6.99], [6.85, 10.27, 7.03], [0.0, 6.85, 9.38], [1.71, 8.56, 9.37], [1.71, 8.56, 11.85], [-0.0, 6.85, 11.85], [-0.0, 6.85, 14.28], [1.71, 8.56, 14.28], [1.71, 8.56, 16.7], [-0.0, 10.28, 16.7], [-0.0, 6.85, 19.12], [1.71, 8.56, 19.12], [1.71, 8.56, 21.54], [-0.0, 6.85, 21.54], [-0.0, 6.85, 23.96], [1.71, 8.56, 23.96], [1.71, 8.56, 26.35], [6.85, 6.86, 26.47], [6.85, 6.82, 28.87], [1.66, 8.48, 29.41], [5.14, 1.71, 6.99], [3.42, 3.42, 7.03], [3.43, 10.28, 9.38], [5.13, 1.71, 9.37], [5.14, 1.71, 11.85], [3.43, -0.0, 11.85], [3.43, -0.0, 14.28], [5.14, 1.71, 14.28], [5.14, 1.71, 16.7], [3.43, 3.43, 16.7], [3.43, -0.0, 19.12], [5.14, 1.71, 19.12], [5.14, 1.71, 21.54], [3.43, -0.0, 21.54], [3.43, -0.0, 23.96], [5.14, 1.71, 23.96], [5.14, 1.72, 26.43], [3.37, 10.25, 26.45], [3.42, 0.03, 28.88], [5.11, 1.68, 28.76], [5.14, 5.14, 6.99], [3.42, 6.85, 7.03], [3.43, 3.43, 9.38], [5.13, 5.14, 9.37], [5.14, 5.14, 11.85], [3.43, 3.43, 11.85], [3.43, 3.43, 14.28], [5.14, 5.14, 14.28], [5.14, 5.14, 16.7], [3.43, 6.85, 16.7], [3.43, 3.43, 19.12], [5.14, 5.14, 19.12], [5.14, 5.14, 21.54], [3.43, 3.43, 21.54], [3.43, 3.43, 23.96], [5.14, 5.14, 23.96], [5.15, 5.12, 26.41], [3.48, 3.47, 26.43], [3.44, 3.38, 28.86], [5.24, 5.07, 29.23], [5.14, 8.56, 6.99], [3.42, 10.27, 7.03], [3.43, 6.85, 9.38], [5.13, 8.56, 9.37], [5.14, 8.56, 11.85], [3.43, 6.85, 11.85], [3.43, 6.85, 14.28], [5.14, 8.56, 14.28], [5.14, 8.56, 16.7], [3.43, 10.28, 16.7], [3.43, 6.85, 19.12], [5.14, 8.56, 19.12], [5.14, 8.56, 21.54], [3.43, 6.85, 21.54], [3.43, 6.85, 23.96], [5.14, 8.56, 23.96], [5.12, 8.55, 26.43], [3.42, 6.85, 26.53], [3.42, 6.88, 29.02], [5.07, 8.65, 28.65], [1.69, 5.26, 52.81], [6.45, 4.19, 53.49], [5.46, 5.01, 51.38], [3.18, 4.1, 51.28], [2.02, 5.02, 49.29], [6.56, 4.14, 49.32], [5.45, 5.02, 47.32], [3.18, 4.12, 47.32], [2.03, 5.02, 45.34], [6.59, 4.13, 45.34], [5.45, 5.02, 43.35], [3.18, 4.12, 43.35], [2.03, 5.02, 41.37], [6.59, 4.13, 41.37], [5.45, 5.02, 39.38], [3.18, 4.12, 39.38], [2.03, 5.02, 37.4], [6.59, 4.13, 37.39], [5.45, 5.0, 35.35], [3.14, 4.14, 35.42], [1.89, 5.06, 33.5], [6.48, 4.16, 33.25], [5.21, 5.14, 31.17], [3.0, 4.1, 31.59], [3.97, 8.68, 52.81], [1.89, 7.62, 53.49], [0.89, 8.43, 51.38], [5.47, 7.53, 51.28], [4.3, 8.45, 49.29], [2.0, 7.56, 49.32], [0.89, 8.45, 47.32], [5.46, 7.54, 47.32], [4.32, 8.45, 45.34], [2.02, 7.56, 45.34], [0.89, 8.45, 43.35], [5.46, 7.54, 43.35], [4.32, 8.45, 41.37], [2.02, 7.56, 41.37], [0.89, 8.45, 39.38], [5.46, 7.54, 39.38], [4.32, 8.45, 37.4], [2.02, 7.56, 37.39], [0.93, 8.46, 35.36], [5.51, 7.51, 35.46], [4.41, 8.32, 33.46], [2.07, 7.57, 33.33], [1.1, 8.58, 31.25], [5.5, 7.59, 31.44], [6.26, 1.83, 52.81], [4.17, 0.77, 53.49], [3.18, 1.58, 51.38], [0.9, 0.67, 51.28], [6.58, 1.6, 49.29], [4.28, 0.71, 49.32], [3.17, 1.6, 47.32], [0.89, 0.69, 47.32], [6.6, 1.6, 45.34], [4.31, 0.71, 45.34], [3.17, 1.6, 43.35], [0.89, 0.69, 43.35], [6.6, 1.6, 41.37], [4.31, 0.71, 41.37], [3.17, 1.6, 39.38], [0.89, 0.69, 39.38], [6.6, 1.6, 37.4], [4.31, 0.71, 37.39], [3.18, 1.61, 35.44], [0.91, 0.7, 35.45], [6.59, 1.66, 33.52], [4.39, 0.59, 33.53], [2.92, 1.78, 32.1], [0.82, 0.78, 31.53]], "relaxed_positions_A": [[1.71, 1.71, 6.99], [6.85, 3.42, 7.03], [0.0, 10.28, 9.38], [1.71, 1.71, 9.37], [1.71, 1.71, 11.85], [0.0, 0.0, 11.85], [0.0, 0.0, 14.28], [1.71, 1.71, 14.28], [1.71, 1.71, 16.7], [0.0, 3.43, 16.7], [0.0, 0.0, 19.12], [1.71, 1.71, 19.12], [1.71, 1.71, 21.54], [0.0, 0.0, 21.54], [0.0, 0.0, 23.96], [1.71, 1.71, 23.96], [1.7, 1.69, 26.37], [0.04, 10.26, 26.4], [6.7, 0.04, 28.79], [1.8, 1.79, 28.59], [1.71, 5.14, 6.99], [6.85, 6.85, 7.03], [0.0, 3.43, 9.38], [1.71, 5.14, 9.37], [1.71, 5.14, 11.85], [0.0, 3.43, 11.85], [0.0, 3.43, 14.28], [1.71, 5.14, 14.28], [1.71, 5.14, 16.7], [0.0, 6.85, 16.7], [0.0, 3.43, 19.12], [1.71, 5.14, 19.12], [1.71, 5.14, 21.54], [0.0, 3.43, 21.54], [0.0, 3.43, 23.96], [1.71, 5.14, 23.96], [1.74, 5.14, 26.41], [6.82, 3.43, 26.43], [0.13, 3.37, 28.84], [1.67, 5.22, 28.64], [1.71, 8.56, 6.99], [6.85, 10.27, 7.03], [0.0, 6.85, 9.38], [1.71, 8.56, 9.37], [1.71, 8.56, 11.85], [0.0, 6.85, 11.85], [0.0, 6.85, 14.28], [1.71, 8.56, 14.28], [1.71, 8.56, 16.7], [0.0, 10.28, 16.7], [0.0, 6.85, 19.12], [1.71, 8.56, 19.12], [1.71, 8.56, 21.54], [0.0, 6.85, 21.54], [0.0, 6.85, 23.96], [1.71, 8.56, 23.96], [1.7, 8.57, 26.32], [6.85, 6.87, 26.43], [6.87, 6.8, 28.8], [1.66, 8.46, 29.3], [5.14, 1.71, 6.99], [3.42, 3.42, 7.03], [3.43, 10.28, 9.38], [5.13, 1.71, 9.37], [5.14, 1.71, 11.85], [3.43, 0.0, 11.85], [3.43, 0.0, 14.28], [5.14, 1.71, 14.28], [5.14, 1.71, 16.7], [3.43, 3.43, 16.7], [3.43, 0.0, 19.12], [5.14, 1.71, 19.12], [5.14, 1.71, 21.54], [3.43, 0.0, 21.54], [3.43, 0.0, 23.96], [5.14, 1.71, 23.96], [5.14, 1.74, 26.38], [3.36, 10.25, 26.39], [3.41, 0.05, 28.77], [5.1, 1.69, 28.68], [5.14, 5.14, 6.99], [3.42, 6.85, 7.03], [3.43, 3.43, 9.38], [5.13, 5.14, 9.37], [5.14, 5.14, 11.85], [3.43, 3.43, 11.85], [3.43, 3.43, 14.28], [5.14, 5.14, 14.28], [5.14, 5.14, 16.7], [3.43, 6.85, 16.7], [3.43, 3.43, 19.12], [5.14, 5.14, 19.12], [5.14, 5.14, 21.54], [3.43, 3.43, 21.54], [3.43, 3.43, 23.96], [5.14, 5.14, 23.96], [5.15, 5.12, 26.38], [3.48, 3.47, 26.37], [3.44, 3.38, 28.79], [5.25, 5.06, 29.1], [5.14, 8.56, 6.99], [3.42, 10.27, 7.03], [3.43, 6.85, 9.38], [5.13, 8.56, 9.37], [5.14, 8.56, 11.85], [3.43, 6.85, 11.85], [3.43, 6.85, 14.28], [5.14, 8.56, 14.28], [5.14, 8.56, 16.7], [3.43, 10.28, 16.7], [3.43, 6.85, 19.12], [5.14, 8.56, 19.12], [5.14, 8.56, 21.54], [3.43, 6.85, 21.54], [3.43, 6.85, 23.96], [5.14, 8.56, 23.96], [5.12, 8.54, 26.4], [3.43, 6.85, 26.47], [3.42, 6.9, 28.94], [5.04, 8.72, 28.59], [1.7, 5.21, 52.74], [6.47, 4.15, 53.42], [5.47, 4.96, 51.31], [3.2, 4.06, 51.21], [2.03, 4.98, 49.22], [6.58, 4.09, 49.25], [5.47, 4.98, 47.25], [3.19, 4.07, 47.25], [2.05, 4.98, 45.27], [6.6, 4.09, 45.27], [5.47, 4.98, 43.28], [3.19, 4.07, 43.28], [2.05, 4.98, 41.3], [6.6, 4.09, 41.3], [5.47, 4.98, 39.31], [3.19, 4.07, 39.31], [2.05, 4.98, 37.33], [6.6, 4.09, 37.33], [5.46, 4.95, 35.27], [3.15, 4.1, 35.34], [1.9, 5.02, 33.43], [6.49, 4.1, 33.15], [5.2, 5.11, 31.06], [3.02, 4.06, 31.51], [3.99, 8.64, 52.74], [1.9, 7.58, 53.42], [0.91, 8.39, 51.31], [5.48, 7.48, 51.21], [4.31, 8.4, 49.22], [2.01, 7.52, 49.25], [0.9, 8.4, 47.25], [5.48, 7.5, 47.25], [4.33, 8.4, 45.27], [2.04, 7.51, 45.27], [0.9, 8.4, 43.28], [5.48, 7.5, 43.28], [4.33, 8.4, 41.3], [2.04, 7.51, 41.3], [0.9, 8.4, 39.31], [5.48, 7.5, 39.31], [4.33, 8.4, 37.33], [2.04, 7.51, 37.33], [0.94, 8.41, 35.28], [5.52, 7.47, 35.39], [4.41, 8.27, 33.39], [2.07, 7.52, 33.23], [1.11, 8.55, 31.15], [5.53, 7.51, 31.38], [6.27, 1.79, 52.74], [4.18, 0.72, 53.42], [3.19, 1.53, 51.31], [0.91, 0.63, 51.21], [6.6, 1.55, 49.22], [4.29, 0.66, 49.25], [3.18, 1.55, 47.25], [0.91, 0.65, 47.25], [6.61, 1.55, 45.27], [4.32, 0.66, 45.27], [3.18, 1.55, 43.28], [0.91, 0.65, 43.28], [6.61, 1.55, 41.3], [4.32, 0.66, 41.3], [3.18, 1.55, 39.31], [0.91, 0.65, 39.31], [6.61, 1.55, 37.33], [4.32, 0.66, 37.33], [3.18, 1.57, 35.37], [0.91, 0.65, 35.37], [6.6, 1.61, 33.45], [4.39, 0.54, 33.44], [2.92, 1.73, 31.98], [0.82, 0.72, 31.46]], "largest_force_eV_per_A": 0.025}, "run_times": ["structure search with the learned potential PET-MAD and D3 (192 atoms): 327 s on 16 vCPUs (AMD EPYC).", "r²SCAN+rVV10 potentials and edges of a bulk crystal in our DFT code, 2 runs (2 to 4 atoms): 5 to 7 s each on 16 vCPUs (AMD EPYC, Intel Xeon).", "HSE06 band edges of a bulk crystal in our DFT code (2 atoms): 7 s on 16 vCPUs (AMD EPYC).", "HSE06 band edges of a bulk crystal in our DFT code (4 atoms): 9 s on 16 vCPUs (AMD EPYC).", "r²SCAN+rVV10 relaxation of a slab in our DFT code, 5 runs (72 to 192 atoms): 39 to 463 s each on 16 vCPUs (AMD EPYC).", "r²SCAN+rVV10 single point of a slab in our DFT code, 5 runs (72 to 192 atoms): 46 to 650 s each on 16 vCPUs (Intel Xeon)."]}